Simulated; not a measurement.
{"formula": "Zr3Al5", "space_group": "Cmcm", "property": "plasma frequency and Fermi velocity", "method": {"name": "r²SCAN", "program": "The DFT code and BoltzTraP2 26.3.1", "known_error": "In our tests on 28 metals, its plasma frequencies missed the measured ones by 13% in the median and were mostly too high, most of all in the magnets Fe and FeSn, at 1.7 and 2.6 times the measured."}, "notes": ["BoltzTraP2 interpolated the bands from 832 irreducible k-points. The sums over the Fermi surface are at 300 K, without spin–orbit coupling. The plasma frequency is Drude's, unscreened. All electrons are taken to have one mean free path λ, which isn't calculated. Correlations that make electrons heavier are left out."], "caution": "The crystal's structure or ground state is in some doubt; see the notes after the results.", "values": {"plasma_frequency_eV": 2.99, "rms_fermi_velocity_1e5_m_per_s": 4.39, "resistivity_times_mean_free_path_1e-16_ohm_m2": 25.5, "lowest_plasma_frequency_eV": 2.64, "highest_plasma_frequency_eV": 3.3, "resistivity_times_mean_free_path_along_best_axis_1e-16_ohm_m2": 22.6, "resistivity_times_mean_free_path_along_worst_axis_1e-16_ohm_m2": 29.6}, "structure": {"cell": {"a": 8.933, "b": 7.119, "c": 9.21}, "sites": [["Zr", "4c", 0, 0.1303, 0.25], ["Zr", "8e", 0.2936, 0, 0], ["Al", "4c", 0, 0.5158, 0.25], ["Al", "8f", 0, 0.1845, 0.5497], ["Al", "8g", 0.2098, 0.7897, 0.25]], "relaxed_in": "r²SCAN", "starting_structure": "a guess, made by putting other elements into another crystal's structure, and relaxing or resizing it with learned potentials"}, "ground_state": {"method": "r²SCAN", "program": "dft", "energy_above_hull_meV_per_atom": 31, "magnetic_order": "none"}, "notes_on_the_results": {"notes": ["The plasma frequency is 3.30 eV along c, 2.98 along b and 2.64 along a, with a root mean square of 2.99. On their own k-mesh, these sums have 0.32 states per eV and atom at the Fermi level.", "The resistivity times λ is 22.6 × 10⁻¹⁶ Ω m² along c, 25.1 along b and 29.6 along a, with a harmonic mean of 25.5.", "The remaining notes are on the crystal's structure and ground state.", "Learned potentials relaxed some other structures of this formula and put them higher, and DFT didn't calculate them, so one may still be lower."]}, "run_times": {"this_property": ["r²SCAN single point with band energies, 7 runs (16 atoms, 144 k-points): from 11 s (bands at 55 k-points) to 29 s (bands at 832 k-points) on 16 vCPUs (AMD EPYC), summing to 2.2 min.", "BoltzTraP2, band interpolation and Boltzmann transport, 4 runs (16 atoms, 8 bands): from 3 s (55 irreducible k-points) to 5 s (832 irreducible k-points) on 4 vCPUs (Intel Xeon), summing to 14 s.", "Together these used 36 vCPU-minutes."]}}